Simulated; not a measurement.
{"material": "Cmcm InVO₄(010) on I4/mmm Ba₂ZrO₄(110)", "family": "junctions of semiconductors and insulators", "design": {"substrate": "Ba2ZrO4", "film": "InVO4", "fit": 1}, "method": "One abrupt interface between two stoichiometric slabs in vacuum, at 0 K, with the film strained to the substrate. Indices are on the axes of each space group's standard setting. Each crystal was relaxed beforehand in r²SCAN+rVV10 in VASP. The learned potential PET-MAD ranked its faces and endings, and with D3 chose the arrangement, and but for magnetic metals and some other magnets set the film's thinning and inner displacements and each slab's far face, which DFT holds as they are. r²SCAN+rVV10 in our DFT code (PAW, 480 eV, dipole correction) relaxed up to 6 Å on each side of the interface, and the same atoms of each slab alone, for up to three pairs of endings. The values are those of the pair with the highest work of separation less the cost of its two cuts, which is the potential's less what the bare slabs gain in DFT. Band edges are those of the unstrained bulk crystals in HSE06, plus any spin–orbit shift from r²SCAN in VASP, lined up by the atoms' potentials in each slab's middle, and followed to the interface along any field there.", "check_against_measurements": {"summary": "The valence offsets were compared with published measurements on 103 pairs, whatever face was measured, and the conduction offsets on 40, many of them derived from measured gaps. They were 0.91 and 0.93 eV off (root mean square). Half of the valence offsets were within 0.38 eV, but 19 missed by over 1 eV, and the worst by 3.9 eV. Sorted afterwards, those with a face that is said to be made neutral by a partly filled plane, or with a warning of a field, did no better than predicting no change, and those with a gap of over 6 eV were about 1.2 eV off. The work and the dipole are unchecked. About a fifth of the library was added after this comparison: most of its magnets, ordered alloys and semimetals, every crystal of over 24 atoms, and those with Pr, Nd or a noble gas.", "properties": {"valence offset": {"bar": "missed, with a mean error in a change of 0.92 eV, against a bar of 0.35 and 1.76 for predicting no change", "least_change_taken_as_resolved": "0.95 eV"}, "conduction offset": {"bar": "missed, with a mean error in a change of 0.70 eV, against a bar of 0.35 and 1.42 for predicting no change", "least_change_taken_as_resolved": "0.95 eV"}}}, "known_limit": "Our DFT code often warns that a k-mesh, which is shifted off Γ, lacks the crystal's symmetry. For 107 bulk crystals with that warning, the HSE06 gaps were within 0.1 eV of VASP's. Its effect on the slabs is untested.", "warnings": ["Nothing tests how far the two crystals would react in time, or whether this interface could be grown. Other faces, endings or oxygen contents can give very different values."], "caution": "Some of these results are doubtful; see the notes after them.", "substrate": {"formula": "Ba2ZrO4", "space_group": "I4/mmm", "lattice_lengths_A": [4.182, 4.182, 13.431], "face": "(110)", "cells_in_the_ending": 1, "outer_planes_before_relaxing": "O, Ba₂ZrO₂ at 1.5 Å, O₂ at 3.0 Å (the cut goes through a plane of O₂, and leaves it partly filled, with O)", "on_the_relaxed_bare_face": "each element's outermost atom lies at a depth of 0.0 Å for O, 1.1 Å for Zr and 1.1 Å for Ba", "hse06_gap_eV": 4.61, "r2scan_rvv10_gap_without_spin_orbit_coupling_eV": 3.61, "spin_orbit_coupling_included": true, "bare_ionisation_energy_eV": 6.24, "bare_electron_affinity_eV": 1.63}, "film": {"formula": "InVO4", "space_group": "Cmcm", "lattice_lengths_A": [5.751, 8.446, 6.621], "face": "(010)", "cells_in_the_ending": 1, "outer_planes_before_relaxing": "O₂, V at 0.9 Å, In₂O₂ at 2.0 Å, O₂ at 2.3 Å", "on_the_relaxed_bare_face": "each element's outermost atom lies at a depth of 0.0 Å for O, 1.6 Å for V and 2.6 Å for In", "note": "The lattice lengths are the unstrained crystal's, and the bare levels the strained film's.", "hse06_gap_eV": 4.65, "r2scan_rvv10_gap_without_spin_orbit_coupling_eV": 3.53, "spin_orbit_coupling_included": true, "bare_ionisation_energy_eV": 10.06, "bare_electron_affinity_eV": 5.42}, "fit": "2 cells of InVO₄(010) on 2 of Ba₂ZrO₄(110), with [100] along [1-10], in 79.4 Å² and 218 atoms; the film is strained by +2.8% and +1.4% in the plane and −1.2% along its normal", "values": {"valence_offset_eV": -2.41, "conduction_offset_eV": -2.37, "work_of_separation_J_per_m2": 1.88, "shortest_distance_across_A": 1.68, "interface_dipole_eV": 1.41, "alignment": "staggered (type II), with the lower conduction edge in InVO₄ and the higher valence edge in Ba₂ZrO₄"}, "standard_errors": {}, "definitions": {"valence_offset_eV": "The film's valence edge less the substrate's.", "conduction_offset_eV": "The film's conduction edge less the substrate's.", "work_of_separation_J_per_m2": "The energy to part the interface into two relaxed slabs, with the film still strained.", "shortest_distance_across_A": "The shortest distance between an atom of the substrate and one of the film.", "interface_dipole_eV": "How far joining raises the film's levels against the substrate's, from where a common vacuum level puts them."}, "search": ["the learned potential PET-MAD, with D3's dispersion, relaxed 32 placings, and has a work of separation of 1.97 J/m² for this one", "Ba₂ZrO₄ ends, before relaxing and in one cell of its face, in O, Ba₂ZrO₂ at 1.5 Å, O₂ at 3.0 Å (the cut goes through a plane of O₂, and leaves it partly filled, with O)", "InVO₄ ends, before relaxing and in one cell of its face, in O₂, V at 0.9 Å, In₂O₂ at 2.0 Å, O₂ at 2.3 Å"], "other_endings": [], "bonding": "shortest distance across 1.68 Å (V–O, the film's atom first); contacts within 1.17 times their covalent radii and 0.7 Å of both atoms' shortest: V–O 1.3 per nm² at 1.68 Å, In–O 1.3 per nm² at 2.01 Å, O–Zr 2.5 per nm² at 2.09–2.29 Å, O–Ba 7.6 per nm² at 2.76–2.94 Å, V–Ba 1.3 per nm² at 3.38 Å", "structure": {"cell_A": [[5.914, 0.0, 0.0], [0.0, 13.431, 0.0], [0.0, 0.0, 56.0]], "symbols": "O Ba Ba Zr O O O O Ba Ba Zr O O O O Ba Ba Zr O O O O Ba Ba Zr O O O O Ba Ba Zr O O O O Ba Ba Zr O O O O Ba Ba Zr O O O O Ba Ba Zr O O O O Ba Ba Zr O O O O Ba Ba Zr O O O O Ba Ba Zr O O O O Ba Ba Zr O O O O Ba Ba Zr O O O O Ba Ba Zr O O O O O V O O In In O O V O O O O V O O In In O O V O O O O V O O In In O O V O O O O V O O In In O O V O O O O V O O In In O O V O O O O V O O In In O O V O O O O V O O In In O O V O O O O V O O In In O O V O O O O V O O In In O O V O O O O V O O In In O O V O O", "substrate_atoms": 98, "positions_from_the_learned_potential_A": [[3.99, 0.0, 7.42], [5.79, 4.67, 8.5], [2.83, 2.06, 8.5], [5.64, 0.0, 8.46], [0.18, 2.02, 8.45], [3.14, 4.7, 8.44], [1.61, 0.0, 9.84], [4.59, 13.43, 10.14], [2.97, 4.74, 11.46], [0.01, 1.98, 11.46], [2.93, 13.43, 11.41], [2.96, 2.13, 11.41], [5.91, 4.59, 11.4], [4.44, 0.0, 12.92], [1.48, 0.0, 12.92], [0.0, 4.73, 14.4], [2.96, 1.98, 14.4], [0.0, 0.0, 14.4], [0.0, 2.12, 14.4], [2.96, 4.6, 14.4], [1.48, 0.0, 15.88], [4.44, 0.0, 15.88], [2.96, 4.73, 17.36], [0.0, 1.98, 17.36], [2.96, 0.0, 17.36], [2.96, 2.12, 17.36], [0.0, 4.6, 17.36], [4.44, 0.0, 18.84], [1.48, 0.0, 18.84], [0.0, 4.73, 20.31], [2.96, 1.98, 20.31], [0.0, 0.0, 20.31], [0.0, 2.12, 20.31], [2.96, 4.6, 20.31], [1.48, 0.0, 21.79], [4.44, 0.0, 21.79], [2.95, 4.73, 23.28], [0.0, 1.99, 23.28], [2.98, 13.4, 23.3], [2.92, 2.11, 23.23], [5.84, 4.6, 23.18], [4.38, 0.09, 24.83], [1.5, 13.33, 24.75], [5.8, 4.67, 26.37], [2.9, 2.07, 26.08], [0.1, 13.43, 26.22], [0.25, 2.08, 25.93], [3.12, 4.67, 25.96], [4.49, 0.4, 27.86], [1.03, 6.72, 7.42], [2.83, 11.38, 8.5], [5.79, 8.77, 8.5], [2.68, 6.72, 8.46], [3.14, 8.74, 8.45], [0.18, 11.41, 8.44], [4.57, 6.72, 9.84], [1.64, 6.71, 10.14], [0.02, 11.46, 11.46], [2.97, 8.69, 11.46], [5.88, 6.72, 11.41], [0.0, 8.84, 11.41], [2.95, 11.3, 11.4], [1.48, 6.72, 12.92], [4.44, 6.72, 12.92], [2.96, 11.45, 14.4], [0.0, 8.7, 14.4], [2.96, 6.72, 14.4], [2.96, 8.83, 14.4], [0.0, 11.31, 14.4], [4.44, 6.72, 15.88], [1.48, 6.72, 15.88], [5.91, 11.45, 17.36], [2.96, 8.7, 17.36], [5.91, 6.72, 17.36], [5.91, 8.83, 17.36], [2.96, 11.31, 17.36], [1.48, 6.72, 18.84], [4.44, 6.72, 18.84], [2.96, 11.45, 20.31], [5.91, 8.7, 20.31], [2.96, 6.72, 20.31], [2.96, 8.83, 20.31], [5.91, 11.31, 20.31], [4.44, 6.72, 21.79], [1.48, 6.72, 21.79], [0.01, 11.45, 23.28], [2.95, 8.7, 23.28], [5.89, 6.69, 23.3], [0.05, 8.82, 23.24], [3.02, 11.31, 23.19], [1.45, 6.61, 24.75], [4.49, 6.8, 24.83], [3.06, 11.39, 26.36], [0.05, 8.79, 26.08], [2.86, 6.71, 26.22], [2.71, 8.8, 25.93], [5.77, 11.39, 25.96], [1.43, 6.5, 27.71], [4.44, 12.59, 48.58], [4.43, 9.91, 48.51], [4.43, 11.28, 47.65], [0.14, 11.3, 46.71], [2.8, 11.3, 46.72], [1.47, 12.94, 46.45], [1.47, 2.94, 46.45], [2.84, 1.22, 46.43], [0.11, 1.22, 46.43], [4.43, 1.22, 45.55], [4.43, 13.32, 44.56], [4.43, 2.56, 44.56], [1.48, 12.69, 44.35], [1.48, 9.9, 44.35], [1.48, 11.3, 43.46], [3.01, 11.29, 42.59], [5.86, 11.29, 42.59], [4.44, 12.97, 42.41], [4.44, 2.9, 42.41], [5.86, 1.22, 42.23], [3.01, 1.22, 42.23], [1.48, 1.22, 41.32], [1.48, 13.32, 40.33], [1.48, 2.55, 40.33], [4.44, 12.62, 40.32], [4.44, 9.96, 40.31], [4.44, 11.29, 39.33], [0.06, 11.29, 38.41], [2.9, 11.29, 38.41], [1.48, 12.97, 38.24], [1.48, 2.9, 38.24], [2.9, 1.22, 38.06], [0.05, 1.22, 38.06], [4.44, 1.22, 37.14], [4.43, 13.32, 36.16], [4.44, 2.55, 36.16], [1.48, 12.62, 36.14], [1.48, 9.96, 36.14], [1.48, 11.29, 35.16], [3.01, 11.29, 34.24], [5.86, 11.29, 34.24], [4.44, 12.97, 34.07], [4.44, 2.9, 34.06], [5.86, 1.22, 33.89], [3.01, 1.22, 33.89], [1.48, 1.28, 33.01], [1.48, 0.07, 31.86], [1.49, 2.81, 32.33], [4.41, 12.8, 31.93], [4.43, 10.1, 31.91], [4.42, 11.46, 30.96], [0.07, 11.51, 30.07], [2.86, 11.48, 30.03], [1.5, 13.25, 29.73], [1.53, 3.18, 30.32], [2.91, 1.58, 29.85], [0.13, 1.61, 29.87], [4.49, 1.65, 29.01], [1.53, 13.22, 27.71], [4.43, 3.07, 28.22], [4.44, 5.88, 48.58], [4.43, 3.2, 48.51], [4.43, 4.56, 47.65], [0.14, 4.58, 46.71], [2.8, 4.58, 46.72], [1.47, 6.22, 46.45], [1.47, 9.65, 46.45], [2.84, 7.93, 46.43], [0.11, 7.94, 46.43], [4.43, 7.94, 45.55], [4.43, 6.61, 44.56], [4.43, 9.27, 44.56], [1.48, 5.98, 44.35], [1.48, 3.18, 44.35], [1.48, 4.58, 43.46], [3.01, 4.58, 42.59], [5.86, 4.58, 42.59], [4.44, 6.26, 42.41], [4.44, 9.61, 42.41], [5.86, 7.94, 42.23], [3.01, 7.94, 42.23], [1.48, 7.94, 41.32], [1.48, 6.6, 40.33], [1.48, 9.27, 40.33], [4.44, 5.91, 40.32], [4.44, 3.25, 40.31], [4.44, 4.58, 39.33], [0.06, 4.58, 38.41], [2.9, 4.58, 38.41], [1.48, 6.26, 38.24], [1.48, 9.61, 38.24], [2.9, 7.94, 38.06], [0.05, 7.94, 38.06], [4.44, 7.94, 37.14], [4.43, 6.6, 36.16], [4.44, 9.27, 36.16], [1.48, 5.91, 36.14], [1.48, 3.25, 36.14], [1.48, 4.58, 35.16], [3.01, 4.58, 34.24], [5.86, 4.58, 34.24], [4.44, 6.26, 34.07], [4.44, 9.61, 34.06], [5.86, 7.94, 33.89], [3.01, 7.94, 33.89], [1.48, 7.99, 33.01], [1.47, 6.79, 31.86], [1.47, 9.53, 32.33], [4.46, 6.08, 31.93], [4.45, 3.38, 31.91], [4.45, 4.74, 30.96], [0.09, 4.76, 30.03], [2.89, 4.8, 30.07], [1.46, 6.54, 29.73], [1.42, 9.89, 30.32], [2.82, 8.32, 29.87], [0.05, 8.3, 29.84], [4.37, 8.37, 29.01], [4.38, 7.12, 27.86], [4.43, 9.79, 28.22]], "relaxed_positions_A": [[3.99, 0.0, 7.42], [5.79, 4.67, 8.5], [2.83, 2.06, 8.5], [5.64, 0.0, 8.46], [0.18, 2.02, 8.45], [3.14, 4.7, 8.44], [1.61, 0.0, 9.84], [4.59, 13.43, 10.14], [2.97, 4.74, 11.46], [0.01, 1.98, 11.46], [2.93, 13.43, 11.41], [2.96, 2.13, 11.41], [5.91, 4.59, 11.4], [4.44, 0.0, 12.92], [1.48, 0.0, 12.92], [0.0, 4.73, 14.4], [2.96, 1.98, 14.4], [0.0, 0.0, 14.4], [0.0, 2.12, 14.4], [2.96, 4.6, 14.4], [1.48, 0.0, 15.88], [4.44, 0.0, 15.88], [2.96, 4.73, 17.36], [0.0, 1.98, 17.36], [2.96, 0.0, 17.36], [2.96, 2.12, 17.36], [0.0, 4.6, 17.36], [4.44, 0.0, 18.84], [1.48, 0.0, 18.84], [0.0, 4.73, 20.31], [2.96, 1.98, 20.31], [0.0, 0.0, 20.31], [0.0, 2.12, 20.31], [2.96, 4.6, 20.31], [1.48, 0.0, 21.79], [4.44, 0.0, 21.79], [2.95, 4.74, 23.25], [0.01, 1.99, 23.25], [2.98, 13.41, 23.27], [2.92, 2.11, 23.26], [5.84, 4.6, 23.26], [4.38, 0.09, 24.84], [1.5, 13.35, 24.75], [5.81, 4.68, 26.3], [2.91, 2.08, 26.04], [0.09, 13.43, 26.2], [0.24, 2.09, 25.95], [3.1, 4.68, 25.96], [4.49, 0.4, 27.86], [1.03, 6.72, 7.42], [2.83, 11.38, 8.5], [5.79, 8.77, 8.5], [2.68, 6.72, 8.46], [3.14, 8.74, 8.45], [0.18, 11.41, 8.44], [4.57, 6.72, 9.84], [1.64, 6.71, 10.14], [0.02, 11.46, 11.46], [2.97, 8.69, 11.46], [5.88, 6.72, 11.41], [0.0, 8.84, 11.41], [2.95, 11.3, 11.4], [1.48, 6.72, 12.92], [4.44, 6.72, 12.92], [2.96, 11.45, 14.4], [0.0, 8.7, 14.4], [2.96, 6.72, 14.4], [2.96, 8.83, 14.4], [0.0, 11.31, 14.4], [4.44, 6.72, 15.88], [1.48, 6.72, 15.88], [5.91, 11.45, 17.36], [2.96, 8.7, 17.36], [5.91, 6.72, 17.36], [5.91, 8.83, 17.36], [2.96, 11.31, 17.36], [1.48, 6.72, 18.84], [4.44, 6.72, 18.84], [2.96, 11.45, 20.31], [5.91, 8.7, 20.31], [2.96, 6.72, 20.31], [2.96, 8.83, 20.31], [5.91, 11.31, 20.31], [4.44, 6.72, 21.79], [1.48, 6.72, 21.79], [0.01, 11.45, 23.25], [2.95, 8.71, 23.25], [5.89, 6.69, 23.27], [0.04, 8.83, 23.26], [3.03, 11.32, 23.26], [1.46, 6.63, 24.75], [4.49, 6.8, 24.84], [3.06, 11.4, 26.3], [0.05, 8.79, 26.04], [2.86, 6.72, 26.2], [2.72, 8.81, 25.95], [5.77, 11.39, 25.96], [1.42, 6.51, 27.69], [4.44, 12.64, 48.55], [4.43, 9.96, 48.48], [4.43, 11.32, 47.62], [0.14, 11.34, 46.68], [2.8, 11.34, 46.69], [1.47, 12.98, 46.42], [1.47, 2.98, 46.42], [2.84, 1.26, 46.4], [0.11, 1.26, 46.4], [4.43, 1.27, 45.52], [4.43, 13.37, 44.53], [4.43, 2.6, 44.53], [1.48, 12.74, 44.32], [1.48, 9.94, 44.32], [1.48, 11.34, 43.43], [3.01, 11.34, 42.55], [5.86, 11.34, 42.55], [4.44, 13.02, 42.38], [4.43, 2.94, 42.38], [5.86, 1.27, 42.2], [3.01, 1.26, 42.2], [1.48, 1.27, 41.29], [1.48, 13.36, 40.3], [1.48, 2.6, 40.3], [4.44, 12.67, 40.28], [4.43, 10.01, 40.28], [4.44, 11.34, 39.3], [0.05, 11.34, 38.38], [2.9, 11.34, 38.38], [1.48, 13.02, 38.21], [1.48, 2.94, 38.2], [2.9, 1.27, 38.03], [0.05, 1.26, 38.03], [4.44, 1.27, 37.11], [4.43, 13.36, 36.13], [4.44, 2.6, 36.13], [1.48, 12.67, 36.11], [1.48, 10.01, 36.11], [1.48, 11.34, 35.12], [3.01, 11.34, 34.21], [5.86, 11.34, 34.21], [4.44, 13.02, 34.03], [4.43, 2.94, 34.03], [5.86, 1.27, 33.86], [3.01, 1.26, 33.86], [1.48, 1.32, 32.97], [1.48, 0.09, 31.86], [1.49, 2.83, 32.26], [4.41, 12.81, 31.92], [4.43, 10.12, 31.91], [4.42, 11.47, 30.94], [0.06, 11.52, 30.06], [2.87, 11.49, 30.02], [1.51, 13.27, 29.7], [1.53, 3.18, 30.22], [2.91, 1.58, 29.84], [0.14, 1.6, 29.87], [4.49, 1.65, 29.0], [1.53, 13.22, 27.69], [4.45, 3.07, 28.21], [4.44, 5.92, 48.55], [4.43, 3.24, 48.48], [4.43, 4.61, 47.62], [0.14, 4.62, 46.68], [2.8, 4.63, 46.69], [1.47, 6.26, 46.42], [1.47, 9.7, 46.42], [2.84, 7.98, 46.4], [0.11, 7.98, 46.4], [4.43, 7.98, 45.52], [4.43, 6.65, 44.53], [4.43, 9.32, 44.53], [1.48, 6.02, 44.32], [1.48, 3.23, 44.32], [1.48, 4.62, 43.43], [3.01, 4.62, 42.55], [5.86, 4.62, 42.55], [4.44, 6.3, 42.38], [4.43, 9.66, 42.38], [5.86, 7.98, 42.2], [3.01, 7.98, 42.2], [1.48, 7.98, 41.29], [1.48, 6.65, 40.3], [1.48, 9.31, 40.3], [4.44, 5.95, 40.28], [4.43, 3.29, 40.28], [4.44, 4.62, 39.3], [0.05, 4.62, 38.38], [2.9, 4.62, 38.38], [1.48, 6.3, 38.21], [1.48, 9.66, 38.2], [2.9, 7.98, 38.03], [0.05, 7.98, 38.03], [4.44, 7.98, 37.11], [4.43, 6.65, 36.13], [4.44, 9.31, 36.13], [1.48, 5.95, 36.11], [1.48, 3.29, 36.11], [1.48, 4.62, 35.12], [3.01, 4.62, 34.21], [5.86, 4.62, 34.21], [4.44, 6.3, 34.03], [4.43, 9.66, 34.03], [5.86, 7.98, 33.86], [3.01, 7.98, 33.86], [1.48, 8.03, 32.97], [1.47, 6.8, 31.86], [1.47, 9.55, 32.26], [4.46, 6.1, 31.92], [4.44, 3.4, 31.91], [4.45, 4.76, 30.94], [0.09, 4.78, 30.02], [2.9, 4.81, 30.06], [1.45, 6.55, 29.7], [1.43, 9.89, 30.22], [2.82, 8.31, 29.87], [0.05, 8.29, 29.84], [4.38, 8.36, 29.0], [4.38, 7.12, 27.86], [4.42, 9.79, 28.21]], "largest_force_eV_per_A": 0.056}, "notes_on_the_results": {"warnings": ["Ba₂ZrO₄'s bare levels, and so the dipole, are those of its partly filled plane, and may be far from a real surface's. So may the line-up, where the crystals hardly bond.", "Alone, the slab of InVO₄ has states deep in its gap, as a face that isn't fully reconstructed does. Its bare levels, the dipole and the work may therefore be far from a real surface's, and so may the line-up where the crystals hardly bond.", "The joined cell has rearranged, moving an atom of O in InVO₄ by 3.0 Å, and another search could end elsewhere.", "The crystals have begun to react or mix, and the values include that. These atoms have lost at least half of their shortest bonds to their own crystal, and are bonded to the other: 1 O of InVO₄ (from V to Zr).", "Alone, the slab of InVO₄ has rearranged, moving an atom of O by 1.8 Å. Its bare levels are that slab's, and the work is measured against it."]}, "run_times": ["structure search with the learned potential PET-MAD and D3 (218 atoms): 500 s on 16 vCPUs (AMD EPYC).", "r²SCAN+rVV10 potentials and edges of a bulk crystal in our DFT code, 2 runs (7 to 12 atoms): 8 to 9 s each on 16 vCPUs (AMD EPYC).", "HSE06 band edges of a bulk crystal in our DFT code, 2 runs (7 to 12 atoms): 9 to 11 s each on 16 vCPUs (AMD EPYC, Intel Xeon).", "r²SCAN+rVV10 relaxation of a slab in our DFT code, 3 runs (98 to 218 atoms): 133 to 2,446 s each on 16 vCPUs (AMD EPYC, Intel Xeon).", "r²SCAN+rVV10 single point of a slab in our DFT code, 3 runs (98 to 218 atoms): 93 to 317 s each on 16 vCPUs (AMD EPYC, Intel Xeon)."]}